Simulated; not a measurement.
{"material": "Imma Zn₂SnO₄(001) [spinel (100)] on Fm-3m SrS(100)", "family": "junctions of semiconductors and insulators", "design": {"substrate": "SrS", "film": "Zn2SnO4", "fit": 1}, "method": "One abrupt interface between two stoichiometric slabs in vacuum, at 0 K, with the film strained to the substrate. Indices are on the axes of each space group's standard setting. Each crystal was relaxed beforehand in r²SCAN+rVV10 in VASP. The learned potential PET-MAD ranked its faces and endings, and with D3 chose the arrangement, and but for magnetic metals and some other magnets set the film's thinning and inner displacements and each slab's far face, which DFT holds as they are. r²SCAN+rVV10 in our DFT code (PAW, 480 eV, dipole correction) relaxed up to 6 Å on each side of the interface, and the same atoms of each slab alone, for up to three pairs of endings. The values are those of the pair with the highest work of separation less the cost of its two cuts, which is the potential's less what the bare slabs gain in DFT. Band edges are those of the unstrained bulk crystals in HSE06, plus any spin–orbit shift from r²SCAN in VASP, lined up by the atoms' potentials in each slab's middle, and followed to the interface along any field there.", "check_against_measurements": {"summary": "The valence offsets were compared with published measurements on 103 pairs, whatever face was measured, and the conduction offsets on 40, many of them derived from measured gaps. They were 0.91 and 0.93 eV off (root mean square). Half of the valence offsets were within 0.38 eV, but 19 missed by over 1 eV, and the worst by 3.9 eV. Sorted afterwards, those with a face that is said to be made neutral by a partly filled plane, or with a warning of a field, did no better than predicting no change, and those with a gap of over 6 eV were about 1.2 eV off. The work and the dipole are unchecked. About a fifth of the library was added after this comparison: most of its magnets, ordered alloys and semimetals, every crystal of over 24 atoms, and those with Pr, Nd or a noble gas.", "properties": {"valence offset": {"bar": "missed, with a mean error in a change of 0.92 eV, against a bar of 0.35 and 1.76 for predicting no change", "least_change_taken_as_resolved": "0.95 eV"}, "conduction offset": {"bar": "missed, with a mean error in a change of 0.70 eV, against a bar of 0.35 and 1.42 for predicting no change", "least_change_taken_as_resolved": "0.95 eV"}}}, "known_limit": "Our DFT code often warns that a k-mesh, which is shifted off Γ, lacks the crystal's symmetry. For 107 bulk crystals with that warning, the HSE06 gaps were within 0.1 eV of VASP's. Its effect on the slabs is untested.", "warnings": ["Zn₂SnO₄ is a small ordered cell, which stands for a crystal whose mixed atoms are usually disordered. Its gap and band edges may differ from a random one's by a few tenths of an eV.", "Nothing tests how far the two crystals would react in time, or whether this interface could be grown. Other faces, endings or oxygen contents can give very different values."], "substrate": {"formula": "SrS", "space_group": "Fm-3m", "lattice_lengths_A": [6.025, 6.025, 6.025], "face": "(100)", "cells_in_the_ending": 1, "outer_planes_before_relaxing": "SrS, SrS at 3.0 Å", "on_the_relaxed_bare_face": "each element's outermost atom lies at a depth of 0.0 Å for S and 0.0 Å for Sr", "hse06_gap_eV": 3.42, "r2scan_rvv10_gap_without_spin_orbit_coupling_eV": 2.86, "spin_orbit_coupling_included": true, "bare_ionisation_energy_eV": 5.1, "bare_electron_affinity_eV": 1.68}, "film": {"formula": "Zn2SnO4", "space_group": "Imma", "lattice_lengths_A": [5.984, 6.236, 8.66], "face": "(001)", "cells_in_the_ending": 1, "outer_planes_before_relaxing": "Zn, Zn₂O₄ at 0.9 Å, Zn at 1.9 Å", "on_the_relaxed_bare_face": "each element's outermost atom lies at a depth of 0.0 Å for Zn, 0.0 Å for O and 2.6 Å for Sn", "note": "The lattice lengths are the unstrained crystal's, and the bare levels the strained film's.", "hse06_gap_eV": 2.82, "r2scan_rvv10_gap_without_spin_orbit_coupling_eV": 1.53, "spin_orbit_coupling_included": true, "bare_ionisation_energy_eV": 6.9, "bare_electron_affinity_eV": 4.08}, "fit": "1 cell of Zn₂SnO₄(001) on 2 of SrS(100), with [010] along [001], in 36.3 Å² and 108 atoms; the film is strained by +0.7% and −3.4% in the plane and +1.7% along its normal", "values": {"valence_offset_eV": -1.22, "conduction_offset_eV": -1.82, "work_of_separation_J_per_m2": 1.4, "shortest_distance_across_A": 2.27, "interface_dipole_eV": 0.58, "alignment": "staggered (type II), with the lower conduction edge in Zn₂SnO₄ and the higher valence edge in SrS"}, "standard_errors": {}, "definitions": {"valence_offset_eV": "The film's valence edge less the substrate's.", "conduction_offset_eV": "The film's conduction edge less the substrate's.", "work_of_separation_J_per_m2": "The energy to part the interface into two relaxed slabs, with the film still strained.", "shortest_distance_across_A": "The shortest distance between an atom of the substrate and one of the film.", "interface_dipole_eV": "How far joining raises the film's levels against the substrate's, from where a common vacuum level puts them."}, "search": ["the learned potential PET-MAD, with D3's dispersion, relaxed 32 placings of 2 pairs of endings, and has a work of separation of 1.42 J/m² for this one", "SrS ends, before relaxing and in one cell of its face, in SrS, SrS at 3.0 Å", "Zn₂SnO₄ ends, before relaxing and in one cell of its face, in Zn, Zn₂O₄ at 0.9 Å, Zn at 1.9 Å", "Zn₂SnO₄'s indices are on its ordered cell's axes, and its (001) is the (100) face of its parent spinel"], "other_endings": ["in the same DFT with Zn₂SnO₄ ending in Sn₂O₄, Zn at 1.2 Å, Zn₂O₄ at 2.2 Å, which ranks 0.61 J/m² behind: valence offset −1.53 eV, conduction offset −2.13 eV, dipole +0.21 eV and work of separation 0.79 J/m², with a bare ionisation energy of 6.84 eV for Zn₂SnO₄ and Sn–S nearest across (its joined cell's furthest atom, of Sr, moved 0.87 Å)"], "bonding": "shortest distance across 2.27 Å (Zn–S, the film's atom first); contacts within 1.17 times their covalent radii and 0.7 Å of both atoms' shortest: Zn–S 5.5 per nm² at 2.27–2.35 Å, O–Sr 5.5 per nm² at 2.60–2.71 Å, Zn–Sr 2.8 per nm² at 3.21 Å", "structure": {"cell_A": [[4.26, 4.26, 0.0], [-4.26, 4.26, 0.0], [0.0, 0.0, 56.0]], "symbols": "Sr S Sr S Sr S Sr S Sr S Sr S Sr S Sr S Sr S Sr S Sr S Sr S O O Sn Sn O O Zn O O Zn Zn O O Zn O O Sn Sn O O Zn O O Zn Zn O O Zn O O Sn Sn O O Zn O O Zn Zn O O Zn O O Sn Sn O O Zn O O Zn Zn O O Zn O O Sn Sn O O Zn O O Zn Zn O O Zn O O Sn Sn O O Zn O O Zn Zn O O Zn", "substrate_atoms": 24, "positions_from_the_learned_potential_A": [[-2.13, 6.39, 7.04], [0.0, 4.26, 7.0], [-4.26, 4.26, 9.98], [2.13, 2.13, 10.0], [2.13, 2.13, 13.01], [0.0, 0.0, 13.01], [0.0, 0.0, 16.02], [-2.13, 6.39, 16.02], [-2.12, 6.37, 19.0], [4.23, 4.28, 19.04], [4.16, 4.3, 22.02], [-2.06, 6.23, 21.88], [-2.13, 2.13, 7.04], [-4.26, 4.26, 7.0], [0.0, 4.26, 9.98], [-2.13, 2.13, 10.0], [-2.13, 2.13, 13.01], [0.0, 4.26, 13.01], [0.0, 4.26, 16.02], [2.13, 6.39, 16.02], [-2.15, 2.16, 19.04], [0.03, 4.25, 19.02], [0.21, 4.15, 22.61], [-2.22, 2.24, 21.97], [-2.21, 2.28, 49.0], [-0.29, 0.35, 49.0], [-0.19, 2.38, 48.76], [1.95, 4.52, 48.76], [1.83, 2.5, 48.92], [-0.07, 4.4, 48.92], [-3.38, 3.45, 47.81], [-0.12, 2.45, 46.75], [1.88, 4.45, 46.75], [1.96, 2.36, 46.74], [-0.21, 4.54, 46.74], [-0.24, 6.59, 46.59], [-2.27, 4.56, 46.59], [-1.25, 1.32, 45.66], [2.01, 2.32, 44.55], [-0.24, 4.57, 44.55], [-0.19, 6.64, 44.53], [-2.32, 4.51, 44.53], [-2.38, 2.44, 44.48], [-0.12, 0.19, 44.47], [0.88, 3.45, 43.31], [-0.12, 6.71, 42.48], [-2.38, 4.45, 42.48], [-2.31, 2.38, 42.33], [-0.18, 0.25, 42.33], [-0.25, 2.32, 42.17], [2.01, 4.58, 42.17], [-1.25, 5.58, 41.35], [-2.26, 2.33, 40.14], [-0.24, 0.31, 40.14], [-0.19, 2.38, 40.12], [1.94, 4.51, 40.12], [1.89, 2.44, 40.11], [-0.13, 4.46, 40.11], [-3.38, 3.45, 38.9], [-0.12, 2.45, 38.08], [1.88, 4.45, 38.08], [1.95, 2.38, 37.92], [-0.18, 4.51, 37.92], [-0.25, 6.58, 37.77], [-2.25, 4.58, 37.77], [-1.25, 1.32, 36.94], [2.0, 2.33, 35.74], [-0.24, 4.57, 35.74], [-0.19, 6.64, 35.72], [-2.32, 4.51, 35.72], [-2.37, 2.44, 35.7], [-0.13, 0.2, 35.7], [0.88, 3.45, 34.5], [-0.12, 6.71, 33.67], [-2.38, 4.45, 33.67], [-2.31, 2.38, 33.52], [-0.18, 0.25, 33.52], [-0.25, 2.32, 33.36], [2.01, 4.58, 33.36], [-1.25, 5.58, 32.54], [-2.26, 2.33, 31.33], [-0.24, 0.31, 31.33], [-0.19, 2.38, 31.31], [1.94, 4.51, 31.31], [1.89, 2.44, 31.3], [-0.13, 4.46, 31.3], [-3.38, 3.45, 30.09], [-0.11, 2.47, 29.27], [1.86, 4.44, 29.27], [1.97, 2.39, 29.11], [-0.22, 4.53, 29.16], [-0.24, 6.58, 28.93], [-2.27, 4.6, 28.95], [-1.28, 1.35, 28.22], [2.05, 2.31, 26.88], [-0.27, 4.54, 26.99], [-0.12, 6.6, 26.88], [-2.33, 4.5, 26.91], [-2.33, 2.45, 26.89], [-0.17, 0.18, 26.94], [0.84, 3.53, 25.77], [0.06, 6.37, 24.84], [-2.68, 4.65, 24.83], [-2.37, 2.7, 24.28], [-0.53, 0.76, 25.08], [-0.4, 2.6, 24.55], [2.18, 4.06, 24.41], [-1.77, 6.33, 24.14]], "relaxed_positions_A": [[-2.13, 6.39, 7.04], [0.0, 4.26, 7.0], [-4.26, 4.26, 9.98], [2.13, 2.13, 10.0], [2.13, 2.13, 13.01], [0.0, 0.0, 13.01], [0.0, 0.0, 16.02], [-2.13, 6.39, 16.02], [-2.11, 6.36, 18.98], [4.23, 4.27, 19.04], [4.17, 4.29, 21.98], [-2.04, 6.22, 21.88], [-2.13, 2.13, 7.04], [-4.26, 4.26, 7.0], [0.0, 4.26, 9.98], [-2.13, 2.13, 10.0], [-2.13, 2.13, 13.01], [0.0, 4.26, 13.01], [0.0, 4.26, 16.02], [2.13, 6.39, 16.02], [-2.14, 2.15, 19.02], [0.04, 4.23, 19.05], [0.2, 4.14, 22.56], [-2.22, 2.22, 21.98], [-2.22, 2.29, 49.01], [-0.29, 0.36, 49.0], [-0.19, 2.39, 48.77], [1.94, 4.53, 48.77], [1.82, 2.51, 48.92], [-0.08, 4.41, 48.92], [-3.39, 3.46, 47.82], [-0.12, 2.46, 46.76], [1.87, 4.46, 46.76], [1.96, 2.37, 46.74], [-0.21, 4.55, 46.74], [-0.24, 6.6, 46.6], [-2.27, 4.57, 46.6], [-1.25, 1.33, 45.67], [2.0, 2.33, 44.55], [-0.25, 4.58, 44.55], [-0.19, 6.65, 44.53], [-2.32, 4.52, 44.53], [-2.38, 2.45, 44.48], [-0.13, 0.2, 44.48], [0.87, 3.46, 43.31], [-0.12, 6.72, 42.49], [-2.39, 4.46, 42.49], [-2.32, 2.39, 42.33], [-0.19, 0.26, 42.33], [-0.26, 2.33, 42.18], [2.01, 4.59, 42.18], [-1.25, 5.59, 41.35], [-2.27, 2.34, 40.15], [-0.24, 0.32, 40.15], [-0.19, 2.39, 40.13], [1.94, 4.52, 40.13], [1.89, 2.45, 40.11], [-0.14, 4.47, 40.11], [-3.39, 3.46, 38.91], [-0.12, 2.46, 38.08], [1.87, 4.46, 38.08], [1.94, 2.39, 37.93], [-0.19, 4.52, 37.93], [-0.26, 6.59, 37.77], [-2.25, 4.59, 37.77], [-1.25, 1.33, 36.95], [1.99, 2.34, 35.74], [-0.24, 4.58, 35.74], [-0.19, 6.65, 35.72], [-2.32, 4.52, 35.72], [-2.37, 2.45, 35.71], [-0.14, 0.21, 35.71], [0.87, 3.46, 34.5], [-0.12, 6.72, 33.68], [-2.39, 4.46, 33.68], [-2.32, 2.39, 33.52], [-0.19, 0.26, 33.52], [-0.26, 2.33, 33.37], [2.01, 4.59, 33.37], [-1.25, 5.59, 32.54], [-2.27, 2.34, 31.34], [-0.24, 0.32, 31.34], [-0.19, 2.39, 31.32], [1.94, 4.52, 31.32], [1.89, 2.45, 31.3], [-0.14, 4.47, 31.3], [-3.39, 3.46, 30.1], [-0.12, 2.48, 29.28], [1.86, 4.45, 29.28], [1.96, 2.4, 29.1], [-0.22, 4.54, 29.15], [-0.24, 6.59, 28.94], [-2.28, 4.6, 28.96], [-1.28, 1.36, 28.21], [2.04, 2.32, 26.91], [-0.27, 4.56, 27.0], [-0.13, 6.62, 26.88], [-2.34, 4.51, 26.9], [-2.34, 2.46, 26.92], [-0.18, 0.2, 26.96], [0.83, 3.54, 25.78], [0.05, 6.42, 24.85], [-2.67, 4.66, 24.85], [-2.38, 2.69, 24.27], [-0.53, 0.75, 25.08], [-0.41, 2.6, 24.57], [2.16, 4.07, 24.43], [-1.78, 6.35, 24.13]], "largest_force_eV_per_A": 0.039}, "run_times": ["structure search with the learned potential PET-MAD and D3 (108 atoms): 371 s on 16 vCPUs (AMD EPYC).", "r²SCAN+rVV10 potentials and edges of a bulk crystal in our DFT code, 2 runs (2 to 14 atoms): 4 to 10 s each on 16 vCPUs (AMD EPYC).", "HSE06 band edges of a bulk crystal in our DFT code, 2 runs (2 to 14 atoms): 4 to 15 s each on 16 vCPUs (AMD EPYC).", "r²SCAN+rVV10 relaxation of a slab in our DFT code, 5 runs (24 to 108 atoms): 28 to 638 s each on 16 vCPUs (AMD EPYC).", "r²SCAN+rVV10 single point of a slab in our DFT code, 5 runs (24 to 108 atoms): 9 to 153 s each on 16 vCPUs (AMD EPYC)."]}